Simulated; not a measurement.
{"formula": "Y16Mg3Rh4Al", "space_group": "R3m", "property": "orbital make-up of the electronic states", "method": {"name": "r²SCAN, with Löwdin's projections of the states", "program": "our DFT code", "known_error": "In our tests on 61 crystals, our DFT code and VASP agreed within 0.05 eV on a centre and 1 point on a share nine times in ten, but another choice of orbitals often changes a share by 10 to 60% of itself, and typically moves a centre by 0.1 eV, or by 0.3 for an early metal's d and 0.7 for a metal's p."}, "notes": ["Our DFT code projects the states on free atoms' orbitals, made orthogonal by Löwdin's method, and our own script averages over energy, so counts and shares are approximate.", "A shell's centre is the mean energy of the middle 80% of its filled states, over all its element's atoms, and its marks are the means around their 10% and 90% points. Its count includes its share of the bonds, so a formally empty shell has one too.", "Energies are from the Fermi level, and states are counted down to −12 eV, or −17 for Y 4d and Al 3p. A shell may have gaps between its marks, so its centre is a mean and needn't be a level. Weight in a distant band can pull a mark far out, and the centre too.", "Densities of states are of both spins, and are converged to about 5%, except beside narrow peaks and in dips. Those at the Fermi level are averaged over about 0.1 eV, so beside a steep edge they take in its tail.", "The rest of the states lies in shells that aren't named, such as most elements' outer s, or in no orbital, as between the atoms. Most metals' empty p shells aren't projected on, so their neighbours' counts and shares take in part of that weight.", "The d shell of Y is wide enough to take in part of the neighbours' states, so its weight in the filled states and at the Fermi level can be too high."], "caution": "The crystal's structure or ground state is in some doubt; see the notes after the results.", "structure": {"cell": {"a": 9.722, "c": 23.677}, "sites": [["Y", "3a", 0, 0, 0], ["Y", "9b", 0.1229, 0.8771, 0.6588], ["Y", "9b", 0.1274, 0.8726, 0.4088], ["Y", "9b", 0.2029, 0.7971, 0.7942], ["Y", "9b", 0.2089, 0.7911, 0.2], ["Y", "9b", 0.2082, 0.7918, 0.9498], ["Mg", "9b", 0.2296, 0.7704, 0.5365], ["Rh", "3a", 0, 0, 0.2038], ["Rh", "9b", 0.1452, 0.8548, 0.0598], ["Al", "3a", 0, 0, 0.7635]], "relaxed_in": "r²SCAN", "starting_structure": "a guess, made by putting other elements into another crystal's structure, and relaxing or resizing it with learned potentials"}, "values": {"filled_shells": {"Y 4d": {"electrons_per_atom": 2.1, "centre_eV": -1.42, "lower_mark_eV": -3.1, "upper_mark_eV": -0.2}, "Rh 4d": {"electrons_per_atom": 8.4, "centre_eV": -2.68, "lower_mark_eV": -3.2, "upper_mark_eV": -1.9}, "Al 3p": {"electrons_per_atom": 2.9, "centre_eV": -1.75, "lower_mark_eV": -3.7, "upper_mark_eV": -0.5}}, "states_at_the_fermi_level_per_eV_per_atom": 0.73, "mean_states_per_eV_per_atom_in_ranges_from_the_fermi_level": {"−1.5 to 0 eV": 0.74, "−0.3 to 0 eV": 0.9, "0 to 0.3 eV": 0.79, "0 to 1.5 eV": 0.97}, "shares_at_the_fermi_level_percent": {"Y 4d": 76, "Rh 4d": 4, "Al 3p": 2, "the rest": 19}, "states_at_the_fermi_level_per_eV_per_atom_of_its_element": {"Y 4d": 0.83, "Rh 4d": 0.16, "Al 3p": 0.34}}, "ground_state": {"method": "r²SCAN", "program": "our DFT code", "energy_above_hull_meV_per_atom": 0, "magnetic_order": "ferromagnetic", "kind_of_order_is_decided_in_this_method": false}, "notes_on_the_results": {"notes": ["Within 1.5 eV of the Fermi level the density of states, per eV and atom and averaged over about 0.1 eV, is highest (1.32) at +0.55 eV. Within 1.5 eV of the Fermi level it is lowest (0.42) at −1.20 eV.", "The remaining notes are on the crystal's structure and ground state.", "The magnetic order is undecided, since the lowest states are too close to rank with confidence. DFT often gives a metal weak moments that the real one lacks, so this one's may not be real."]}, "run_times": {"this_property": ["Our DFT code, r²SCAN single point with density of states (24 atoms, 5×5×5 k-mesh, 9×9×9 k-mesh for the density of states, spin-polarised): 5.6 min on 16 vCPUs (AMD EPYC)."]}}